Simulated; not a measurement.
{"material": "amorphous Al₅₇Si₃₈Ti₅ oxynitride with 37% N", "family": "silicate, aluminate and oxynitride glasses", "design": {"Al": 57, "Mg": 0, "Sr": 0, "La": 0, "Y": 0, "Sc": 0, "Ta": 0, "Ti": 5, "nitrogen": 37}, "nominal_atomic_percent": {"Al": 23.29, "Si": 15.53, "Ti": 2.04, "O": 37.26, "N": 21.88}, "method": "One small cell of this glass, which a learned potential quenched from the melt. r²SCAN in the DFT code relaxed the atoms without spin, in a cell whose volume the potential had set, and HSE06 was run on the result. A gap lies between a cell's highest filled and lowest empty levels at Γ, so tail and defect states count. The formation energy is from the elements' crystals and O₂ and N₂ molecules, with no correction. The quench is many orders of magnitude faster than any real melt's, and the glass has no hydrogen or pores, so a deposited film may be denser or lighter. This composition may crystallise, unmix or lose nitrogen when it is really melted.", "check_against_measurements": "None of these values has been checked against measurements.", "atoms_in_the_cell": {"Al": 19, "N": 17, "O": 29, "Si": 12, "Ti": 1}, "shows_crystalline_order": false, "formation_energy_ev_per_atom": -2.292, "r2scan_gap_ev": 2.349, "hse06_gap_ev": 3.476, "relaxation": {"converged": true, "steps": 5, "energy_change_ev": -0.094, "largest_force_left_ev_per_angstrom": 0.032}, "structure_from_the_learned_potential": {"cubic_cell_side_angstrom": 9.727, "positions_angstrom": {"Al": [[3.042, 7.896, 9.684], [1.776, 8.21, 2.32], [8.518, 7.54, 3.394], [9.366, 3.084, 4.178], [2.728, 4.861, 8.238], [2.421, 2.801, 0.256], [6.531, 8.34, 6.11], [0.459, 5.2, 9.596], [3.051, 5.38, 1.854], [9.607, 8.647, 6.723], [9.635, 5.235, 6.477], [4.814, 1.633, 5.268], [1.477, 7.603, 4.989], [2.441, 3.996, 5.008], [3.899, 6.502, 6.552], [7.465, 3.001, 6.639], [4.9, 4.09, 3.324], [4.938, 0.168, 8.183], [5.67, 5.177, 0.264]], "N": [[9.716, 9.488, 8.285], [3.924, 9.463, 9.605], [7.008, 4.04, 0.623], [7.855, 6.318, 2.107], [0.623, 7.398, 3.424], [2.789, 2.08, 4.732], [8.023, 9.446, 3.318], [5.516, 1.873, 9.284], [7.849, 4.758, 6.291], [8.113, 8.736, 0.749], [9.17, 6.75, 9.362], [3.382, 1.986, 1.643], [8.124, 2.297, 8.226], [0.808, 2.0, 0.024], [0.738, 2.232, 2.899], [8.074, 1.709, 1.249], [2.224, 4.691, 0.367]], "O": [[3.199, 6.744, 8.27], [0.833, 1.914, 7.023], [5.763, 5.11, 4.386], [0.871, 4.792, 7.905], [3.066, 7.128, 1.616], [3.191, 4.822, 6.424], [2.41, 9.666, 3.027], [3.132, 7.38, 5.324], [7.451, 7.131, 4.86], [5.301, 2.523, 3.88], [4.753, 4.906, 1.729], [6.175, 8.915, 7.663], [3.088, 4.607, 3.491], [5.833, 0.363, 1.767], [6.242, 6.771, 9.694], [5.67, 6.682, 6.384], [5.612, 2.715, 6.713], [6.039, 0.241, 5.131], [8.185, 2.012, 5.17], [3.168, 2.862, 8.306], [4.865, 4.577, 8.531], [0.314, 6.97, 6.274], [0.669, 4.179, 5.17], [3.964, 0.737, 6.743], [1.333, 8.46, 0.575], [8.177, 9.236, 5.951], [1.209, 9.268, 5.701], [9.451, 4.133, 1.169], [8.141, 3.908, 3.3]], "Si": [[9.672, 1.495, 8.364], [7.475, 0.199, 1.794], [2.354, 1.554, 3.026], [4.803, 2.996, 8.151], [7.644, 0.488, 4.737], [6.746, 5.735, 5.446], [9.654, 2.385, 1.399], [7.983, 4.649, 1.898], [7.704, 7.07, 0.573], [9.564, 8.438, 9.584], [7.21, 2.487, 9.685], [4.556, 0.924, 0.917]], "Ti": [[2.167, 1.025, 6.207]]}}, "structure_relaxed_by_dft": {"cubic_cell_side_angstrom": 9.727, "positions_angstrom": {"Al": [[3.049, 7.9, 9.684], [1.768, 8.204, 2.316], [8.52, 7.541, 3.369], [9.356, 3.093, 4.166], [2.706, 4.878, 8.237], [2.424, 2.798, 0.258], [6.547, 8.341, 6.115], [0.444, 5.187, 9.596], [3.051, 5.382, 1.858], [9.635, 8.657, 6.733], [9.615, 5.253, 6.48], [4.842, 1.608, 5.289], [1.492, 7.612, 4.977], [2.426, 4.002, 5.008], [3.896, 6.509, 6.539], [7.47, 3.02, 6.633], [4.887, 4.091, 3.328], [4.981, 0.15, 8.196], [5.668, 5.186, 0.266]], "N": [[9.69, 9.483, 8.303], [3.931, 9.465, 9.596], [7.006, 4.043, 0.609], [7.827, 6.3, 2.108], [0.624, 7.391, 3.425], [2.766, 2.079, 4.738], [8.049, 9.469, 3.311], [5.524, 1.863, 9.28], [7.836, 4.776, 6.271], [8.118, 8.713, 0.785], [9.158, 6.737, 9.386], [3.378, 1.977, 1.647], [8.138, 2.309, 8.209], [0.816, 1.992, 0.027], [0.732, 2.237, 2.891], [8.084, 1.695, 1.206], [2.214, 4.688, 0.365]], "O": [[3.183, 6.75, 8.253], [0.852, 1.905, 7.031], [5.727, 5.133, 4.389], [0.857, 4.8, 7.902], [3.073, 7.132, 1.611], [3.169, 4.832, 6.427], [2.401, 9.655, 3.043], [3.139, 7.364, 5.296], [7.455, 7.139, 4.861], [5.274, 2.527, 3.911], [4.742, 4.885, 1.721], [6.243, 8.938, 7.671], [3.078, 4.601, 3.495], [5.831, 0.367, 1.771], [6.228, 6.78, 9.684], [5.669, 6.703, 6.391], [5.607, 2.74, 6.718], [6.063, 0.239, 5.134], [8.181, 2.021, 5.177], [3.171, 2.842, 8.297], [4.851, 4.574, 8.544], [0.325, 6.985, 6.27], [0.655, 4.188, 5.167], [4.0, 0.703, 6.741], [1.328, 8.46, 0.579], [8.211, 9.23, 5.937], [1.258, 9.281, 5.724], [9.443, 4.12, 1.17], [8.109, 3.876, 3.289]], "Si": [[9.679, 1.487, 8.368], [7.477, 0.204, 1.791], [2.343, 1.54, 3.021], [4.8, 2.995, 8.164], [7.665, 0.487, 4.744], [6.722, 5.756, 5.434], [9.65, 2.385, 1.39], [7.98, 4.642, 1.897], [7.682, 7.063, 0.583], [9.557, 8.415, 9.599], [7.211, 2.49, 9.667], [4.555, 0.924, 0.914]], "Ti": [[2.201, 1.036, 6.216]]}}, "run_times": ["a learned potential's quench at 7 K/ps in LAMMPS, 4 melts to a run, 4 runs (399 to 401 atoms): 3,653 to 3,988 s each on 4 vCPUs (AMD EPYC).", "a learned potential's quench of 6 small cells in LAMMPS (81 atoms): 290 s on 4 vCPUs (AMD EPYC).", "r²SCAN relaxation, 6 runs (78 to 81 atoms): 26 to 97 s each on 16 vCPUs (AMD EPYC, Intel Xeon).", "r²SCAN single point, 6 runs (78 to 81 atoms): 5 to 20 s each on 16 vCPUs (AMD EPYC, Intel Xeon).", "HSE06 single point, 6 runs (78 to 81 atoms): 14 to 44 s each on 16 vCPUs (AMD EPYC, Intel Xeon)."]}